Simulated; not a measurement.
{"series": "Thermal ALD from Ni(CH2CHCH2)Cp and Al(C2H5)3", "what_changes": "the film or its face", "about": "These values are gathered from the members' own records, and the series may have further members that aren't given here. A pair of members is compared in the methods that have both. The methods disagree on it if two put it in opposite orders, each by more than any stated margin, and it's otherwise too close to tell if one is within that margin. Signs are counted likewise. A percentage is null where the mean size is within the margin. Agreement between methods doesn't show that they're right.", "quantities": [{"quantity": "the lowest temperature at which the precursor by itself goes on depositing its metal, or a carbide, nitride, oxide or phosphide of it, in K", "methods_and_checks": ["Our own mean-field simulations of thermal ALD on one face of the film, every 25 °C from 50 to 650 °C, with rate constants from plane-wave DFT: rev-vdW-DF2's structures and vibrations, and each functional's single points. Doses are 10 Pa of the precursor for 2 s and 100 Pa of each co-reactant for 10 s. optB88-vdW is close kin to rev-vdW-DF2, and RPBE has no dispersion, which can give a molecule a false barrier to landing. The model has only the film's own surface and buries free carbon only where a quantity says so, so it can miss the decomposition that ends a real window. It assumes that by-products never return, so that an uphill cycle can run, that a dose of Si or B limits itself, and that just one layer of a compound film can react in a cycle, and mixes freely. It also assumes that H and a co-reactant's own species don't crowd the precursor's, though in DFT's layers they do. Many windows rest on that, so a note gives rev-vdW-DF2's value with shared crowding where it differs. Each cycle has its own list of steps, whose choice can change a carbon-bearing precursor's growth hundreds of times, and decide whether there is any. A full layer can jam, since a step's products need their whole size in it, which can give a false lack of growth. Growth can be very sensitive to those sizes: making one residue 7% smaller cut one cycle's a hundredfold, and giving fragments that differ only in H their own sizes, in place of one, moved some onsets by over 200 K, in several functionals alike. Growth counts as the film's where it's near its composition, the precursor doesn't go on depositing with its residues, and no one foreign solid stays favoured, with over one atom a nm² of its foreign elements on the face, through all the doses (in unlimited growth, the precursor's) of the last cycle, or of most of the last ones where they swing. One usually is after some dose, so a real film may be impure. Growth doesn't count as self-limited where a longer dose of the precursor, or of a co-reactant with Al or Zn, was found to raise the deposit steeply, to several layers. All four functionals put every checked deposition from a halide, a carbonyl or RuO4 too far uphill, by about half of its enthalpy's mean size, so a lack of growth, or etching, may be false even where they agree. This model missed our pass mark against published processes (70% of each outcome right, and temperatures within 50 K, better than guessing their median and 75% in order). So did an earlier version, whose cases guided its changes. It ran at its own doses, on flat faces, and is fitted to no case, but wasn't built blind to any. Growth counted, self-limited or not, at any temperature that the paper tried, unless one foreign solid stayed favoured. The figures are rev-vdW-DF2's. Its new cases are too few for a pass. Of 6 processes that grew the metal, it grew it in 3, but all of those are just old cases with one more dose. In 6 that grew an oxide or a nitride, it grew no metal, but nothing else either. For 7 precursors, its temperatures of decomposition were a mean 219 K from the published ones (42% of the absolute temperature; +162 K with its sign), or 120 K (23%; +40 K) if their carbon can become graphite, against 85 K for guessing their median. Many of the published ones are only upper bounds, and one is disputed. On the old cases, which are no test of the changes, it grew the metal in 19 of the 24 that did (RPBE in 4, and rev-vdW-DF2 in 2 if every adsorbate crowds every other), and wrongly in 3 of the 11 that didn't. It was off by 78 K (16%; +58 K) in 18 lowest reported temperatures of growth, against 47 K for guessing, and by 267 K (50%; +255 K) in 8 of decomposition, or 126 K (24%; +37 K) with graphite, against 86 K. Temperatures outside 50 to 650 °C count as those ends, and without graphite 9 of the 15 precursors didn't decompose below 650 °C. Most of the processes that grew the metal burn the ligands of Ru, Rh or Ir, and none confirms the model's growth from a chloride, or of a silicide or an aluminide. The model also missed our pass mark on published processes for Co, Cu, Ni, Pt, W and four nitrides, with no silicide or aluminide among them. They were listed beforehand, but the model was then changed after runs on closely related cycles, and a few weren't calculated. In rev-vdW-DF2 it grew the metal in 13 of 15 that did (7 if every adsorbate crowds every other, and 4 in RPBE), though two of those were only a Cu precursor's own decomposition. The count stayed at 13 until more of nitrogen's steps were added, which made it 14, but that came after these results had been seen, so the gain is no test. It grew the metal in just 2 of 12 more that had been set aside as poorer tests. It grew a conducting nitride in 2 of 10 that did, and only from 450 °C. Of 28 that gave an oxide, another nitride or nothing, it wrongly grew the conductor in 11 (4 with that crowding), and nothing in 14. With O₂ or O₃ as the only co-reactant, all 12 processes of Co, Cu, Ni and W really gave oxides, but it gave the metal in 7. It was off by a mean 122 K (23% of the absolute temperature; +89 K with its sign) in 11 lowest reported temperatures of growth, most of all on the nitrides, against 79 K for guessing their median. In 11 temperatures of decomposition, many only bounds and none on Cu or Ni, it was off by 264 K (51%; +264 K), or 135 K (26%; +84 K) with graphite, against 66 K. Those figures count as 650 °C the 2 that didn't grow below that, and the 7 that didn't decompose (1 with graphite)."], "members": [{"member": "NiAl(100)", "note": "Any metal from the precursor by itself grows at this compound face's rates, though it would soon cover the face, so such growth may be false. As the precursor lands, a ligand already lets go of much of its hold on the metal, so its binding includes that, and its first barriers aren't those of the whole molecule. Whether a search finds such a form is partly chance, and can make similar precursors' binding differ by over 2 eV. The precursor's carbon has no sink in the model's main runs, so any that stays shuts the face, and limits the growth by assumption. A lack of deposition by the precursor alone, or a window's upper end, is therefore no sign that it's stable. In the other limit, if its carbon can also become graphite with no barrier, which may be too easy, the precursor alone first goes on depositing at 450 °C in rev-vdW-DF2. Only bare C atoms and chains become graphite, so any other fragments can jam the face, and delay that by over 100 K.", "rev-vdW-DF2": 773.0, "optB88-vdW": 798.0}, {"member": "NiAl(110)", "note": "No temperature can be given in rev-vdW-DF2, r²SCAN+rVV10, optB88-vdW and RPBE. The precursor's carbon has no sink in the model's main runs, so any that stays shuts the face, and limits the growth by assumption. A lack of deposition by the precursor alone, or a window's upper end, is therefore no sign that it's stable. In the other limit, if its carbon can also become graphite with no barrier, which may be too easy, the precursor alone first goes on depositing at 400 °C in rev-vdW-DF2. Only bare C atoms and chains become graphite, so any other fragments can jam the face, and delay that by over 100 K."}, {"member": "Ni₂Al₃(10-11)", "note": "No temperature can be given in RPBE. Any metal from the precursor by itself grows at this compound face's rates, though it would soon cover the face, so such growth may be false. The precursor's carbon has no sink in the model's main runs, so any that stays shuts the face, and limits the growth by assumption. A lack of deposition by the precursor alone, or a window's upper end, is therefore no sign that it's stable. Only bare C atoms and chains become graphite, so any other fragments can jam the face, and delay that by over 100 K."}]}, {"quantity": "the lowest temperature at which one dose of the precursor by itself leaves a C atom a nm² in broken ligands, in K", "methods_and_checks": ["Our own mean-field simulations of thermal ALD on one face of the film, every 25 °C from 50 to 650 °C, with rate constants from plane-wave DFT: rev-vdW-DF2's structures and vibrations, and each functional's single points. Doses are 10 Pa of the precursor for 2 s and 100 Pa of each co-reactant for 10 s. optB88-vdW is close kin to rev-vdW-DF2, and RPBE has no dispersion, which can give a molecule a false barrier to landing. The model has only the film's own surface and buries free carbon only where a quantity says so, so it can miss the decomposition that ends a real window. It assumes that by-products never return, so that an uphill cycle can run, that a dose of Si or B limits itself, and that just one layer of a compound film can react in a cycle, and mixes freely. It also assumes that H and a co-reactant's own species don't crowd the precursor's, though in DFT's layers they do. Many windows rest on that, so a note gives rev-vdW-DF2's value with shared crowding where it differs. Each cycle has its own list of steps, whose choice can change a carbon-bearing precursor's growth hundreds of times, and decide whether there is any. A full layer can jam, since a step's products need their whole size in it, which can give a false lack of growth. Growth can be very sensitive to those sizes: making one residue 7% smaller cut one cycle's a hundredfold, and giving fragments that differ only in H their own sizes, in place of one, moved some onsets by over 200 K, in several functionals alike. Growth counts as the film's where it's near its composition, the precursor doesn't go on depositing with its residues, and no one foreign solid stays favoured, with over one atom a nm² of its foreign elements on the face, through all the doses (in unlimited growth, the precursor's) of the last cycle, or of most of the last ones where they swing. One usually is after some dose, so a real film may be impure. Growth doesn't count as self-limited where a longer dose of the precursor, or of a co-reactant with Al or Zn, was found to raise the deposit steeply, to several layers. All four functionals put every checked deposition from a halide, a carbonyl or RuO4 too far uphill, by about half of its enthalpy's mean size, so a lack of growth, or etching, may be false even where they agree. This model missed our pass mark against published processes (70% of each outcome right, and temperatures within 50 K, better than guessing their median and 75% in order). So did an earlier version, whose cases guided its changes. It ran at its own doses, on flat faces, and is fitted to no case, but wasn't built blind to any. Growth counted, self-limited or not, at any temperature that the paper tried, unless one foreign solid stayed favoured. The figures are rev-vdW-DF2's. Its new cases are too few for a pass. Of 6 processes that grew the metal, it grew it in 3, but all of those are just old cases with one more dose. In 6 that grew an oxide or a nitride, it grew no metal, but nothing else either. For 7 precursors, its temperatures of decomposition were a mean 219 K from the published ones (42% of the absolute temperature; +162 K with its sign), or 120 K (23%; +40 K) if their carbon can become graphite, against 85 K for guessing their median. Many of the published ones are only upper bounds, and one is disputed. On the old cases, which are no test of the changes, it grew the metal in 19 of the 24 that did (RPBE in 4, and rev-vdW-DF2 in 2 if every adsorbate crowds every other), and wrongly in 3 of the 11 that didn't. It was off by 78 K (16%; +58 K) in 18 lowest reported temperatures of growth, against 47 K for guessing, and by 267 K (50%; +255 K) in 8 of decomposition, or 126 K (24%; +37 K) with graphite, against 86 K. Temperatures outside 50 to 650 °C count as those ends, and without graphite 9 of the 15 precursors didn't decompose below 650 °C. Most of the processes that grew the metal burn the ligands of Ru, Rh or Ir, and none confirms the model's growth from a chloride, or of a silicide or an aluminide. The model also missed our pass mark on published processes for Co, Cu, Ni, Pt, W and four nitrides, with no silicide or aluminide among them. They were listed beforehand, but the model was then changed after runs on closely related cycles, and a few weren't calculated. In rev-vdW-DF2 it grew the metal in 13 of 15 that did (7 if every adsorbate crowds every other, and 4 in RPBE), though two of those were only a Cu precursor's own decomposition. The count stayed at 13 until more of nitrogen's steps were added, which made it 14, but that came after these results had been seen, so the gain is no test. It grew the metal in just 2 of 12 more that had been set aside as poorer tests. It grew a conducting nitride in 2 of 10 that did, and only from 450 °C. Of 28 that gave an oxide, another nitride or nothing, it wrongly grew the conductor in 11 (4 with that crowding), and nothing in 14. With O₂ or O₃ as the only co-reactant, all 12 processes of Co, Cu, Ni and W really gave oxides, but it gave the metal in 7. It was off by a mean 122 K (23% of the absolute temperature; +89 K with its sign) in 11 lowest reported temperatures of growth, most of all on the nitrides, against 79 K for guessing their median. In 11 temperatures of decomposition, many only bounds and none on Cu or Ni, it was off by 264 K (51%; +264 K), or 135 K (26%; +84 K) with graphite, against 66 K. Those figures count as 650 °C the 2 that didn't grow below that, and the 7 that didn't decompose (1 with graphite)."], "members": [{"member": "NiAl(100)", "note": "Perhaps lower in rev-vdW-DF2, r²SCAN+rVV10, optB88-vdW and RPBE. With shared crowding, 423 K. Any metal from the precursor by itself grows at this compound face's rates, though it would soon cover the face, so such growth may be false. As the precursor lands, a ligand already lets go of much of its hold on the metal, so its binding includes that, and its first barriers aren't those of the whole molecule. Whether a search finds such a form is partly chance, and can make similar precursors' binding differ by over 2 eV. The precursor's carbon has no sink in the model's main runs, so any that stays shuts the face, and limits the growth by assumption. A lack of deposition by the precursor alone, or a window's upper end, is therefore no sign that it's stable. In the other limit, if its carbon can also become graphite with no barrier, which may be too easy, the precursor alone first goes on depositing at 450 °C in rev-vdW-DF2. Only bare C atoms and chains become graphite, so any other fragments can jam the face, and delay that by over 100 K."}, {"member": "NiAl(110)", "note": "None up to 923 K in RPBE. Perhaps lower in r²SCAN+rVV10. The precursor's carbon has no sink in the model's main runs, so any that stays shuts the face, and limits the growth by assumption. A lack of deposition by the precursor alone, or a window's upper end, is therefore no sign that it's stable. In the other limit, if its carbon can also become graphite with no barrier, which may be too easy, the precursor alone first goes on depositing at 400 °C in rev-vdW-DF2. Only bare C atoms and chains become graphite, so any other fragments can jam the face, and delay that by over 100 K.", "rev-vdW-DF2": 423.0, "optB88-vdW": 473.0}, {"member": "Ni₂Al₃(10-11)", "note": "Perhaps lower in rev-vdW-DF2, r²SCAN+rVV10, optB88-vdW and RPBE. Any metal from the precursor by itself grows at this compound face's rates, though it would soon cover the face, so such growth may be false. The precursor's carbon has no sink in the model's main runs, so any that stays shuts the face, and limits the growth by assumption. A lack of deposition by the precursor alone, or a window's upper end, is therefore no sign that it's stable. Only bare C atoms and chains become graphite, so any other fragments can jam the face, and delay that by over 100 K."}]}, {"quantity": "the lowest temperature at which the precursor by itself goes on depositing if its carbon can also become graphite with no barrier, in K", "methods_and_checks": ["Our own mean-field simulations of thermal ALD on one face of the film, every 25 °C from 50 to 650 °C, with rate constants from plane-wave DFT: rev-vdW-DF2's structures and vibrations, and each functional's single points. Doses are 10 Pa of the precursor for 2 s and 100 Pa of each co-reactant for 10 s. optB88-vdW is close kin to rev-vdW-DF2, and RPBE has no dispersion, which can give a molecule a false barrier to landing. The model has only the film's own surface and buries free carbon only where a quantity says so, so it can miss the decomposition that ends a real window. It assumes that by-products never return, so that an uphill cycle can run, that a dose of Si or B limits itself, and that just one layer of a compound film can react in a cycle, and mixes freely. It also assumes that H and a co-reactant's own species don't crowd the precursor's, though in DFT's layers they do. Many windows rest on that, so a note gives rev-vdW-DF2's value with shared crowding where it differs. Each cycle has its own list of steps, whose choice can change a carbon-bearing precursor's growth hundreds of times, and decide whether there is any. A full layer can jam, since a step's products need their whole size in it, which can give a false lack of growth. Growth can be very sensitive to those sizes: making one residue 7% smaller cut one cycle's a hundredfold, and giving fragments that differ only in H their own sizes, in place of one, moved some onsets by over 200 K, in several functionals alike. Growth counts as the film's where it's near its composition, the precursor doesn't go on depositing with its residues, and no one foreign solid stays favoured, with over one atom a nm² of its foreign elements on the face, through all the doses (in unlimited growth, the precursor's) of the last cycle, or of most of the last ones where they swing. One usually is after some dose, so a real film may be impure. Growth doesn't count as self-limited where a longer dose of the precursor, or of a co-reactant with Al or Zn, was found to raise the deposit steeply, to several layers. All four functionals put every checked deposition from a halide, a carbonyl or RuO4 too far uphill, by about half of its enthalpy's mean size, so a lack of growth, or etching, may be false even where they agree. This model missed our pass mark against published processes (70% of each outcome right, and temperatures within 50 K, better than guessing their median and 75% in order). So did an earlier version, whose cases guided its changes. It ran at its own doses, on flat faces, and is fitted to no case, but wasn't built blind to any. Growth counted, self-limited or not, at any temperature that the paper tried, unless one foreign solid stayed favoured. The figures are rev-vdW-DF2's. Its new cases are too few for a pass. Of 6 processes that grew the metal, it grew it in 3, but all of those are just old cases with one more dose. In 6 that grew an oxide or a nitride, it grew no metal, but nothing else either. For 7 precursors, its temperatures of decomposition were a mean 219 K from the published ones (42% of the absolute temperature; +162 K with its sign), or 120 K (23%; +40 K) if their carbon can become graphite, against 85 K for guessing their median. Many of the published ones are only upper bounds, and one is disputed. On the old cases, which are no test of the changes, it grew the metal in 19 of the 24 that did (RPBE in 4, and rev-vdW-DF2 in 2 if every adsorbate crowds every other), and wrongly in 3 of the 11 that didn't. It was off by 78 K (16%; +58 K) in 18 lowest reported temperatures of growth, against 47 K for guessing, and by 267 K (50%; +255 K) in 8 of decomposition, or 126 K (24%; +37 K) with graphite, against 86 K. Temperatures outside 50 to 650 °C count as those ends, and without graphite 9 of the 15 precursors didn't decompose below 650 °C. Most of the processes that grew the metal burn the ligands of Ru, Rh or Ir, and none confirms the model's growth from a chloride, or of a silicide or an aluminide. The model also missed our pass mark on published processes for Co, Cu, Ni, Pt, W and four nitrides, with no silicide or aluminide among them. They were listed beforehand, but the model was then changed after runs on closely related cycles, and a few weren't calculated. In rev-vdW-DF2 it grew the metal in 13 of 15 that did (7 if every adsorbate crowds every other, and 4 in RPBE), though two of those were only a Cu precursor's own decomposition. The count stayed at 13 until more of nitrogen's steps were added, which made it 14, but that came after these results had been seen, so the gain is no test. It grew the metal in just 2 of 12 more that had been set aside as poorer tests. It grew a conducting nitride in 2 of 10 that did, and only from 450 °C. Of 28 that gave an oxide, another nitride or nothing, it wrongly grew the conductor in 11 (4 with that crowding), and nothing in 14. With O₂ or O₃ as the only co-reactant, all 12 processes of Co, Cu, Ni and W really gave oxides, but it gave the metal in 7. It was off by a mean 122 K (23% of the absolute temperature; +89 K with its sign) in 11 lowest reported temperatures of growth, most of all on the nitrides, against 79 K for guessing their median. In 11 temperatures of decomposition, many only bounds and none on Cu or Ni, it was off by 264 K (51%; +264 K), or 135 K (26%; +84 K) with graphite, against 66 K. Those figures count as 650 °C the 2 that didn't grow below that, and the 7 that didn't decompose (1 with graphite)."], "members": [{"member": "NiAl(100)", "note": "With shared crowding, 773 K. Any metal from the precursor by itself grows at this compound face's rates, though it would soon cover the face, so such growth may be false. As the precursor lands, a ligand already lets go of much of its hold on the metal, so its binding includes that, and its first barriers aren't those of the whole molecule. Whether a search finds such a form is partly chance, and can make similar precursors' binding differ by over 2 eV. The precursor's carbon has no sink in the model's main runs, so any that stays shuts the face, and limits the growth by assumption. A lack of deposition by the precursor alone, or a window's upper end, is therefore no sign that it's stable. In the other limit, if its carbon can also become graphite with no barrier, which may be too easy, the precursor alone first goes on depositing at 450 °C in rev-vdW-DF2. Only bare C atoms and chains become graphite, so any other fragments can jam the face, and delay that by over 100 K.", "rev-vdW-DF2": 723.0, "r²SCAN+rVV10": 723.0, "optB88-vdW": 698.0, "RPBE": 698.0}, {"member": "NiAl(110)", "note": "No temperature can be given in RPBE. The precursor's carbon has no sink in the model's main runs, so any that stays shuts the face, and limits the growth by assumption. A lack of deposition by the precursor alone, or a window's upper end, is therefore no sign that it's stable. In the other limit, if its carbon can also become graphite with no barrier, which may be too easy, the precursor alone first goes on depositing at 400 °C in rev-vdW-DF2. Only bare C atoms and chains become graphite, so any other fragments can jam the face, and delay that by over 100 K.", "rev-vdW-DF2": 673.0, "r²SCAN+rVV10": 648.0, "optB88-vdW": 698.0}, {"member": "Ni₂Al₃(10-11)", "note": "With shared crowding, 798 K. Any metal from the precursor by itself grows at this compound face's rates, though it would soon cover the face, so such growth may be false. The precursor's carbon has no sink in the model's main runs, so any that stays shuts the face, and limits the growth by assumption. A lack of deposition by the precursor alone, or a window's upper end, is therefore no sign that it's stable. Only bare C atoms and chains become graphite, so any other fragments can jam the face, and delay that by over 100 K."}]}, {"quantity": "the width of the film's window of self-limited growth up to 400 °C, in K (25 for each temperature in it)", "methods_and_checks": ["Our own mean-field simulations of thermal ALD on one face of the film, every 25 °C from 50 to 650 °C, with rate constants from plane-wave DFT: rev-vdW-DF2's structures and vibrations, and each functional's single points. Doses are 10 Pa of the precursor for 2 s and 100 Pa of each co-reactant for 10 s. optB88-vdW is close kin to rev-vdW-DF2, and RPBE has no dispersion, which can give a molecule a false barrier to landing. The model has only the film's own surface and buries free carbon only where a quantity says so, so it can miss the decomposition that ends a real window. It assumes that by-products never return, so that an uphill cycle can run, that a dose of Si or B limits itself, and that just one layer of a compound film can react in a cycle, and mixes freely. It also assumes that H and a co-reactant's own species don't crowd the precursor's, though in DFT's layers they do. Many windows rest on that, so a note gives rev-vdW-DF2's value with shared crowding where it differs. Each cycle has its own list of steps, whose choice can change a carbon-bearing precursor's growth hundreds of times, and decide whether there is any. A full layer can jam, since a step's products need their whole size in it, which can give a false lack of growth. Growth can be very sensitive to those sizes: making one residue 7% smaller cut one cycle's a hundredfold, and giving fragments that differ only in H their own sizes, in place of one, moved some onsets by over 200 K, in several functionals alike. Growth counts as the film's where it's near its composition, the precursor doesn't go on depositing with its residues, and no one foreign solid stays favoured, with over one atom a nm² of its foreign elements on the face, through all the doses (in unlimited growth, the precursor's) of the last cycle, or of most of the last ones where they swing. One usually is after some dose, so a real film may be impure. Growth doesn't count as self-limited where a longer dose of the precursor, or of a co-reactant with Al or Zn, was found to raise the deposit steeply, to several layers. All four functionals put every checked deposition from a halide, a carbonyl or RuO4 too far uphill, by about half of its enthalpy's mean size, so a lack of growth, or etching, may be false even where they agree. This model missed our pass mark against published processes (70% of each outcome right, and temperatures within 50 K, better than guessing their median and 75% in order). So did an earlier version, whose cases guided its changes. It ran at its own doses, on flat faces, and is fitted to no case, but wasn't built blind to any. Growth counted, self-limited or not, at any temperature that the paper tried, unless one foreign solid stayed favoured. The figures are rev-vdW-DF2's. Its new cases are too few for a pass. Of 6 processes that grew the metal, it grew it in 3, but all of those are just old cases with one more dose. In 6 that grew an oxide or a nitride, it grew no metal, but nothing else either. For 7 precursors, its temperatures of decomposition were a mean 219 K from the published ones (42% of the absolute temperature; +162 K with its sign), or 120 K (23%; +40 K) if their carbon can become graphite, against 85 K for guessing their median. Many of the published ones are only upper bounds, and one is disputed. On the old cases, which are no test of the changes, it grew the metal in 19 of the 24 that did (RPBE in 4, and rev-vdW-DF2 in 2 if every adsorbate crowds every other), and wrongly in 3 of the 11 that didn't. It was off by 78 K (16%; +58 K) in 18 lowest reported temperatures of growth, against 47 K for guessing, and by 267 K (50%; +255 K) in 8 of decomposition, or 126 K (24%; +37 K) with graphite, against 86 K. Temperatures outside 50 to 650 °C count as those ends, and without graphite 9 of the 15 precursors didn't decompose below 650 °C. Most of the processes that grew the metal burn the ligands of Ru, Rh or Ir, and none confirms the model's growth from a chloride, or of a silicide or an aluminide. The model also missed our pass mark on published processes for Co, Cu, Ni, Pt, W and four nitrides, with no silicide or aluminide among them. They were listed beforehand, but the model was then changed after runs on closely related cycles, and a few weren't calculated. In rev-vdW-DF2 it grew the metal in 13 of 15 that did (7 if every adsorbate crowds every other, and 4 in RPBE), though two of those were only a Cu precursor's own decomposition. The count stayed at 13 until more of nitrogen's steps were added, which made it 14, but that came after these results had been seen, so the gain is no test. It grew the metal in just 2 of 12 more that had been set aside as poorer tests. It grew a conducting nitride in 2 of 10 that did, and only from 450 °C. Of 28 that gave an oxide, another nitride or nothing, it wrongly grew the conductor in 11 (4 with that crowding), and nothing in 14. With O₂ or O₃ as the only co-reactant, all 12 processes of Co, Cu, Ni and W really gave oxides, but it gave the metal in 7. It was off by a mean 122 K (23% of the absolute temperature; +89 K with its sign) in 11 lowest reported temperatures of growth, most of all on the nitrides, against 79 K for guessing their median. In 11 temperatures of decomposition, many only bounds and none on Cu or Ni, it was off by 264 K (51%; +264 K), or 135 K (26%; +84 K) with graphite, against 66 K. Those figures count as 650 °C the 2 that didn't grow below that, and the 7 that didn't decompose (1 with graphite)."], "members": [{"member": "NiAl(100)", "note": "Any metal from the precursor by itself grows at this compound face's rates, though it would soon cover the face, so such growth may be false. As the precursor lands, a ligand already lets go of much of its hold on the metal, so its binding includes that, and its first barriers aren't those of the whole molecule. Whether a search finds such a form is partly chance, and can make similar precursors' binding differ by over 2 eV. The precursor's carbon has no sink in the model's main runs, so any that stays shuts the face, and limits the growth by assumption. A lack of deposition by the precursor alone, or a window's upper end, is therefore no sign that it's stable. In the other limit, if its carbon can also become graphite with no barrier, which may be too easy, the precursor alone first goes on depositing at 450 °C in rev-vdW-DF2. Only bare C atoms and chains become graphite, so any other fragments can jam the face, and delay that by over 100 K. At 200 and 400 °C in rev-vdW-DF2; 125 °C in r²SCAN+rVV10; 350 °C in optB88-vdW the cycles don't settle, but swing, and their mean is given. Such swings need the model's uniform layer, and may not be real. In rev-vdW-DF2 at 350 and 400 °C a dose converts or removes nearly all of the main solid in the one layer within reach, so with a deeper reach it might go on.", "rev-vdW-DF2": 0.0, "r²SCAN+rVV10": 0.0, "optB88-vdW": 0.0, "RPBE": 0.0}, {"member": "NiAl(110)", "note": "The precursor's carbon has no sink in the model's main runs, so any that stays shuts the face, and limits the growth by assumption. A lack of deposition by the precursor alone, or a window's upper end, is therefore no sign that it's stable. In the other limit, if its carbon can also become graphite with no barrier, which may be too easy, the precursor alone first goes on depositing at 400 °C in rev-vdW-DF2. Only bare C atoms and chains become graphite, so any other fragments can jam the face, and delay that by over 100 K.", "rev-vdW-DF2": 0.0, "r²SCAN+rVV10": 0.0, "optB88-vdW": 0.0, "RPBE": 0.0}, {"member": "Ni₂Al₃(10-11)", "note": "Any metal from the precursor by itself grows at this compound face's rates, though it would soon cover the face, so such growth may be false. The precursor's carbon has no sink in the model's main runs, so any that stays shuts the face, and limits the growth by assumption. A lack of deposition by the precursor alone, or a window's upper end, is therefore no sign that it's stable. Only bare C atoms and chains become graphite, so any other fragments can jam the face, and delay that by over 100 K.", "rev-vdW-DF2": 0.0, "r²SCAN+rVV10": 0.0, "optB88-vdW": 0.0, "RPBE": 0.0}], "agreement": {"margin": 25.0, "all methods but RPBE": {"on_each_member's_sign": {"agree": 0, "disagree": 0, "too_close_to_tell": 3}, "on_each_pair's_order": {"agree": 0, "disagree": 0, "too_close_to_tell": 3}}, "all methods": {"on_each_member's_sign": {"agree": 0, "disagree": 0, "too_close_to_tell": 3}, "on_each_pair's_order": {"agree": 0, "disagree": 0, "too_close_to_tell": 3}}, "r²SCAN+rVV10 against rev-vdW-DF2": {"on_each_member's_sign": {"agree": 0, "disagree": 0, "too_close_to_tell": 3}, "on_each_pair's_order": {"agree": 0, "disagree": 0, "too_close_to_tell": 3}, "mean_difference": 0.0, "mean_absolute_difference_as_percent_of_the_mean_size": null, "mean_absolute_difference_in_changes_between_members_as_percent_of_their_mean_size": null}, "optB88-vdW against rev-vdW-DF2": {"on_each_member's_sign": {"agree": 0, "disagree": 0, "too_close_to_tell": 3}, "on_each_pair's_order": {"agree": 0, "disagree": 0, "too_close_to_tell": 3}, "mean_difference": 0.0, "mean_absolute_difference_as_percent_of_the_mean_size": null, "mean_absolute_difference_in_changes_between_members_as_percent_of_their_mean_size": null}, "RPBE against rev-vdW-DF2": {"on_each_member's_sign": {"agree": 0, "disagree": 0, "too_close_to_tell": 3}, "on_each_pair's_order": {"agree": 0, "disagree": 0, "too_close_to_tell": 3}, "mean_difference": 0.0, "mean_absolute_difference_as_percent_of_the_mean_size": null, "mean_absolute_difference_in_changes_between_members_as_percent_of_their_mean_size": null}}}]}